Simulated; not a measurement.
{"material": "Pm-3m NbO(110) on I-42d ZnSnAs₂(110)", "family": "metals on semiconductors and insulators", "design": {"substrate": "ZnSnAs2", "film": "NbO", "fit": 1}, "method": "One abrupt interface between two stoichiometric slabs in vacuum, at 0 K, with the film strained to the substrate. Indices are on the axes of each space group's standard setting. Each crystal was relaxed beforehand in r²SCAN+rVV10 in VASP. The learned potential PET-MAD ranked its faces and endings, and with D3 chose the arrangement, and but for magnetic metals and some other magnets set the film's thinning and inner displacements and each slab's far face, which DFT holds as they are. r²SCAN+rVV10 in our DFT code (PAW, 480 eV, dipole correction) relaxed up to 6 Å on each side of the interface, and the same atoms of each slab alone, for up to three pairs of endings. The values are those of the pair with the highest work of separation less the cost of its two cuts, which is the potential's less what the bare slabs gain in DFT. Band edges are those of the unstrained bulk crystals in HSE06, plus any spin–orbit shift from r²SCAN in VASP, lined up by the atoms' potentials in each slab's middle, and followed to the interface along any field there.", "check_against_measurements": {"summary": "The barriers were compared with published measurements on 249 pairs, whatever face was measured and with a pair's two barriers related by its measured gap, and were 0.45 eV off for electrons and 0.53 for holes (root mean square), with the largest misses on wide gaps. Their differences between two substrates under one metal beat predicting none, though for electrons only narrowly without the gaps of over 5 eV, but those between two metals on one substrate didn't: they were 0.44 eV off against 0.38, though 70% of those measured at 0.2 eV or more had the right sign. The works were compared with those of 62 pairs, mostly from liquid drops on ceramics or glass and then raised by 28% (the median by which the solid metals' calculated surface energies exceed their liquids' measured surface tensions), and were 0.76 J/m² too high on average, most of all on nitrides, SiC and diamond, and their differences were worse than predicting none (1.04 against 0.54 J/m²). The dipole is unchecked. Where two metals' barriers were calculated to differ by 0.65 eV or more, the measured difference was typically a third of that, so a ranking of metals is the calculation's, and may not hold in real contacts. The 25 electron barriers that were calculated at 0.6 eV or less, with 1.5 eV or more for holes, were 0.5 eV too low on average. About a fifth of the library was added after this comparison: most of its magnets, ordered alloys and semimetals, every crystal of over 24 atoms, and those with Pr, Nd or a noble gas. Eleven electron barriers with those metals, seven of them Cr's, were then 0.77 eV off, or 0.43 without Cr on BN, which was 2.2 eV too low. Three more were stopped unfinished.", "properties": {"electron barrier": {"bar": "missed, with an error in a change of substrate of 0.63 eV, against a bar of 0.40 and 1.31 for predicting no change", "least_change_taken_as_resolved": "0.65 eV"}, "hole barrier": {"bar": "missed, with an error in a change of substrate of 0.80 eV, against a bar of 0.40 and 1.71 for predicting no change", "least_change_taken_as_resolved": "0.8 eV"}}, "failed": {"a barrier's change between two metals on one substrate": "an error of 0.44 eV, against a bar of 0.40 and 0.38 for predicting no change", "work of separation": "an error in a change of 1.04 J/m², against a bar of 0.45 and 0.54 for predicting no change"}}, "known_limit": "Against measurements of liquid metals on crystals with a gap, this method's works of separation did worse than predicting no change. They are those of ideal, clean faces, and can be many times the measured ones, above all on diamond, SiC and nitrides. Our DFT code often warns that a k-mesh, which is shifted off Γ, lacks the crystal's symmetry. For 107 bulk crystals with that warning, the HSE06 gaps were within 0.1 eV of VASP's. Its effect on the slabs is untested.", "warnings": ["Nothing tests how far the two crystals would react in time, or whether this interface could be grown. Other faces, endings or oxygen contents can give very different values."], "caution": "Some of these results are doubtful; see the notes after them.", "substrate": {"formula": "ZnSnAs2", "space_group": "I-42d", "lattice_lengths_A": [5.851, 5.851, 11.709], "face": "(110)", "cells_in_the_ending": 1, "outer_planes_before_relaxing": "ZnSnAs₂, ZnSnAs₂ at 2.2 Å", "on_the_relaxed_bare_face": "each element's outermost atom lies at a depth of 0.0 Å for As, 0.7 Å for Sn and 0.8 Å for Zn", "hse06_gap_eV": 0.64, "r2scan_rvv10_gap_without_spin_orbit_coupling_eV": 0.35, "spin_orbit_coupling_included": true, "bare_ionisation_energy_eV": 5.12, "bare_electron_affinity_eV": 4.48}, "film": {"formula": "NbO", "space_group": "Pm-3m", "lattice_lengths_A": [4.208, 4.208, 4.208], "face": "(110)", "cells_in_the_ending": 1, "outer_planes_before_relaxing": "NbO, NbO at 1.5 Å, Nb₂O₂ at 3.0 Å (the cut goes through a plane of Nb₂O₂, and leaves it partly filled, with NbO)", "on_the_relaxed_bare_face": "each element's outermost atom lies at a depth of 0.0 Å for O and 0.4 Å for Nb", "note": "The lattice lengths are the unstrained crystal's, and the bare levels the strained film's.", "bare_work_function_eV": 2.47}, "fit": "2 cells of NbO(110) on 1 of ZnSnAs₂(110), with [1-1-1] along [1-11], in 48.4 Å² and 92 atoms; the film is strained by −1.6% and −1.7% in the plane and +1.4% along its normal", "values": {"electron_barrier_eV": 0.11, "hole_barrier_eV": 0.53, "work_of_separation_J_per_m2": 2.14, "shortest_distance_across_A": 2.57, "interface_dipole_eV": -2.12}, "standard_errors": {"electron_barrier_eV": 0.2, "hole_barrier_eV": 0.2, "interface_dipole_eV": 0.2}, "definitions": {"electron_barrier_eV": "The substrate's conduction edge less the Fermi level.", "hole_barrier_eV": "The Fermi level less the substrate's valence edge.", "work_of_separation_J_per_m2": "The energy to part the interface into two relaxed slabs, with the film still strained.", "shortest_distance_across_A": "The shortest distance between an atom of the substrate and one of the film.", "interface_dipole_eV": "How far joining raises the film's levels against the substrate's, from where a common vacuum level puts them.", "standard_errors": "Rough allowances for tied endings, a field in a slab, charge in r²SCAN's bands or a semimetal's gap on the k-mesh. They aren't statistical, and leave out the method's own error."}, "search": ["the learned potential PET-MAD, with D3's dispersion, relaxed 32 placings, and has a work of separation of 2.04 J/m² for this one", "ZnSnAs₂ ends, before relaxing and in one cell of its face, in ZnSnAs₂, ZnSnAs₂ at 2.2 Å", "NbO ends, before relaxing and in one cell of its face, in NbO, NbO at 1.5 Å, Nb₂O₂ at 3.0 Å (the cut goes through a plane of Nb₂O₂, and leaves it partly filled, with NbO)"], "other_endings": [], "bonding": "shortest distance across 2.57 Å (Nb–As, the film's atom first); contacts within 1.17 times their covalent radii and 0.7 Å of both atoms' shortest: Nb–As 18.6 per nm² at 2.57–3.15 Å, Nb–Zn 2.1 per nm² at 2.90 Å, Nb–Sn 6.2 per nm² at 2.92–3.38 Å", "structure": {"cell_A": [[7.169, 0.0, 0.0], [-2.394, 6.757, 0.0], [0.0, 0.0, 48.0]], "symbols": "As Zn Sn As As Zn Sn As As Zn Sn As As Zn Sn As As Zn Sn As As Zn Sn As As Zn Sn As As Zn Sn As As Zn Sn As As Zn Sn As As Zn Sn As Nb O Nb O Nb Nb O O Nb O Nb Nb O O Nb O Nb Nb O O Nb O Nb O Nb O Nb O Nb Nb O O Nb O Nb Nb O O Nb O Nb Nb O O Nb O Nb O", "substrate_atoms": 44, "positions_from_the_learned_potential_A": [[4.86, 4.08, 7.09], [2.67, 3.09, 7.75], [-2.02, 6.59, 7.72], [2.6, 0.79, 7.03], [1.25, 4.32, 9.27], [3.51, 0.04, 9.21], [-1.18, 3.35, 9.34], [5.87, 0.74, 9.47], [2.34, 0.76, 11.3], [-2.39, 6.75, 11.44], [2.39, 3.39, 11.42], [4.85, 4.29, 11.53], [6.03, 0.92, 13.39], [-1.2, 3.38, 13.49], [3.58, 0.0, 13.49], [1.14, 4.14, 13.59], [4.72, 4.14, 15.46], [2.39, 3.38, 15.56], [-0.0, 0.0, 15.56], [2.45, 0.92, 15.65], [1.25, 4.3, 17.53], [1.19, 6.76, 17.62], [-1.2, 3.38, 17.62], [5.92, 0.77, 17.72], [2.33, 0.77, 19.6], [-0.0, 0.0, 19.69], [2.39, 3.38, 19.69], [4.83, 4.3, 19.79], [6.03, 0.92, 21.66], [5.97, 3.38, 21.76], [3.58, 0.0, 21.76], [1.14, 4.14, 21.86], [4.63, 4.09, 23.63], [2.27, 3.43, 23.97], [-2.32, 6.67, 23.74], [2.48, 0.95, 23.94], [1.19, 4.24, 26.06], [1.18, 6.66, 25.9], [5.91, 3.42, 25.79], [6.01, 0.75, 25.92], [2.95, 1.25, 27.99], [0.88, 0.27, 27.14], [4.15, 3.57, 27.97], [-0.88, 5.42, 28.87], [3.29, 2.51, 40.52], [4.25, 4.37, 40.97], [3.43, 4.94, 39.19], [4.54, 1.63, 39.33], [5.71, 0.81, 37.85], [3.31, 2.5, 37.84], [4.47, 4.21, 37.65], [-0.34, 2.55, 37.99], [5.77, 3.29, 36.29], [2.14, 3.33, 36.31], [3.36, 2.47, 34.8], [5.77, 0.76, 34.76], [-0.23, 2.47, 34.79], [4.56, 4.16, 34.79], [3.36, 4.96, 33.27], [4.55, 1.63, 33.34], [5.7, 0.81, 31.78], [3.35, 2.48, 31.83], [4.55, 4.16, 31.7], [-0.26, 2.49, 31.86], [5.92, 3.28, 30.23], [2.2, 3.28, 30.43], [5.67, 0.8, 28.84], [-0.06, 2.35, 28.83], [-1.49, 5.89, 40.52], [1.86, 0.99, 40.97], [1.04, 1.56, 39.19], [-0.24, 5.01, 39.33], [0.93, 4.19, 37.85], [-1.47, 5.88, 37.84], [2.08, 0.84, 37.65], [2.04, 5.93, 37.99], [0.99, 6.67, 36.29], [4.53, 6.71, 36.31], [-1.42, 5.85, 34.8], [0.99, 4.14, 34.76], [2.16, 5.85, 34.79], [2.17, 0.78, 34.79], [1.01, 1.62, 33.27], [-0.27, 5.03, 33.26], [0.97, 4.16, 31.8], [-1.44, 5.86, 31.57], [2.15, 0.79, 31.69], [2.12, 5.88, 31.85], [1.01, 6.57, 30.21], [6.81, 0.04, 30.32], [1.29, 3.93, 28.8], [2.34, 5.74, 28.91]], "relaxed_positions_A": [[4.86, 4.08, 7.09], [2.67, 3.09, 7.75], [-2.02, 6.59, 7.72], [2.6, 0.79, 7.03], [1.25, 4.32, 9.27], [3.51, 0.04, 9.21], [-1.18, 3.35, 9.34], [5.87, 0.74, 9.47], [2.34, 0.76, 11.3], [-2.39, 6.75, 11.44], [2.39, 3.39, 11.42], [4.85, 4.29, 11.53], [6.03, 0.92, 13.39], [-1.2, 3.38, 13.49], [3.58, 0.0, 13.49], [1.14, 4.14, 13.59], [4.72, 4.14, 15.46], [2.39, 3.38, 15.56], [0.0, 0.0, 15.56], [2.45, 0.92, 15.65], [1.25, 4.3, 17.53], [1.19, 6.76, 17.62], [-1.2, 3.38, 17.62], [5.92, 0.77, 17.72], [2.33, 0.77, 19.6], [0.0, 0.0, 19.69], [2.39, 3.38, 19.69], [4.83, 4.3, 19.79], [6.03, 0.92, 21.66], [5.97, 3.38, 21.76], [3.58, 0.0, 21.76], [1.14, 4.14, 21.86], [4.6, 4.09, 23.61], [2.24, 3.44, 23.99], [-2.33, 6.68, 23.76], [2.46, 0.95, 23.93], [1.17, 4.24, 26.1], [1.13, 6.67, 25.91], [5.88, 3.42, 25.77], [5.95, 0.74, 25.92], [2.9, 1.26, 27.98], [0.84, 0.22, 27.17], [4.11, 3.59, 27.94], [-0.83, 5.36, 28.92], [3.3, 2.48, 40.53], [4.26, 4.33, 40.98], [3.43, 4.91, 39.21], [4.55, 1.6, 39.35], [5.71, 0.78, 37.86], [3.32, 2.46, 37.86], [4.48, 4.18, 37.66], [-0.34, 2.52, 38.0], [5.78, 3.26, 36.3], [2.15, 3.3, 36.32], [3.36, 2.44, 34.81], [5.78, 0.73, 34.78], [-0.22, 2.44, 34.8], [4.56, 4.12, 34.8], [3.38, 4.96, 33.29], [4.57, 1.59, 33.35], [5.71, 0.77, 31.79], [3.35, 2.44, 31.88], [4.56, 4.12, 31.75], [-0.24, 2.45, 31.86], [5.86, 3.21, 30.25], [2.22, 3.25, 30.46], [5.7, 0.75, 28.85], [-0.06, 2.32, 28.91], [-1.48, 5.86, 40.53], [1.87, 0.96, 40.98], [1.05, 1.53, 39.21], [-0.23, 4.98, 39.35], [0.93, 4.16, 37.86], [-1.46, 5.84, 37.86], [2.09, 0.8, 37.66], [2.05, 5.9, 38.0], [0.99, 6.64, 36.3], [4.53, 6.68, 36.32], [-1.42, 5.82, 34.81], [1.0, 4.11, 34.78], [2.17, 5.82, 34.8], [2.18, 0.74, 34.8], [0.99, 1.57, 33.3], [-0.25, 4.99, 33.28], [0.95, 4.15, 31.78], [-1.46, 5.84, 31.64], [2.16, 0.75, 31.75], [2.14, 5.84, 31.85], [1.04, 6.63, 30.21], [6.84, -0.02, 30.35], [1.33, 3.85, 28.8], [2.34, 5.7, 29.0]], "largest_force_eV_per_A": 0.067}, "notes_on_the_results": {"warnings": ["The Fermi level has reached r²SCAN's own conduction band, whose carriers hold it back, so the barriers are less sure. The edges are read just behind the relaxed atoms.", "The joined cell has rearranged, moving an atom of As in ZnSnAs₂ by 2.0 Å, and another search could end elsewhere."]}, "run_times": ["structure search with the learned potential PET-MAD and D3 (92 atoms): 231 s on 16 vCPUs (AMD EPYC).", "r²SCAN+rVV10 potentials and edges of a bulk crystal in our DFT code (8 atoms): 6 s on 16 vCPUs (AMD EPYC).", "HSE06 band edges of a bulk crystal in our DFT code (8 atoms): 9 s on 16 vCPUs (AMD EPYC).", "r²SCAN+rVV10 relaxation of a slab in our DFT code, 3 runs (44 to 92 atoms): 64 to 427 s each on 16 vCPUs (AMD EPYC).", "r²SCAN+rVV10 single point of a slab in our DFT code, 3 runs (44 to 92 atoms): 24 to 289 s each on 16 vCPUs (AMD EPYC)."]}